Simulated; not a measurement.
{"property": "nucleation of a metal on a surface: a small cluster, flat against heaped", "metal": "Mo", "atoms": 2, "substrate": "bare TiN(100)", "series": ["Mo clusters on bare TiN(100), by the number of atoms", "Clusters of 2 atoms on bare TiN(100), by the metal", "Clusters of 2 Mo atoms, by the substrate"], "slab": "The slab was cut from the bulk crystal, with 4 atomic layers. The lowest 2 are held at the bulk's places. Its cell has 104 atoms. ", "method": "Plane-wave PAW DFT, with a dipole correction, a 3×3 k-mesh and 0.15 eV of Gaussian smearing, from which the energies are extrapolated to none. r²SCAN+rVV10 (cutoff 510 eV) chose the structures. RPBE (510 eV) and PBEsol (510 eV) relaxed those again wherever they give a value, with no wider search. All are on r²SCAN+rVV10's lattice. In the DFT code each final energy had a search for lower electronic states with collinear spins, which doesn't try every magnetic order. There is no spin–orbit, zero-point or thermal term, and no vibrations were calculated. The free atom is in each method's lowest state, which needn't be the real atom's.", "search": "The learned potentials PET-MAD-S v1.6.0 and PET-OMat-S v1.0.0 (with D3) and a third one relaxed 350 random, grown and altered starts, and any that split or came within 4.3 Å of its periodic image was dropped. r²SCAN+rVV10 at 450 eV on a 2×2 k-mesh shifted off Γ began to relax 3 of their low structures, and went on with 1, of which 1 had the full settings. A potential also chose some of the relaxations' steps, but every structure here ends on DFT's own forces (at most 0.06 eV/Å, or 0.08 in the other relaxed methods).", "definitions": "A cluster is heaped if an atom sits on top of others, or stands over 1.2 Å above one and clearly further from the slab, so an upright one counts. Any other is called flat, and can be tilted, puckered or even three-dimensional. Either may be a saddle. One under which a bond of the slab has parted counts apart, as reacted. Reactions, alloying and defects weren't searched for. But for their difference, the energies are of the lower of flat and heaped, and a positive binding is a gain.", "known_errors": "This method missed our own marks against measurements. In r²SCAN+rVV10, dimers' binding on metals had a median error of 47% (0.09 eV; always guessing the measured median gives 34%), too strong in 6 of 14, with the right sign in 10 of 11 changes over 0.1 eV. Lone atoms' binding, nearly all on metals, had a median error of 26% (0.53 eV; always guessing the measured median gives 15%), too strong in 21 of 26, with the right sign in 48 of 62 changes over 0.1 eV. Whether the flat cluster of six is the lower gave the observed wetting in 50 of 59 pairs, and wrongly said 'wets' in 9 and 'does not wet' in 0, while guessing that metals alone are wetted gets 50. No nitride, silica or passivated face was among these. A search of twice the effort from another seed, on 25 random pairs of this sort, ended over 0.1 eV lower for 8 of 129 structures and as much higher for 1 (by at most 1.2 eV, or 11% of that one's binding against free atoms). It found 6 forms that the first hadn't, and missed 3. With a denser mesh (and a metal one layer thicker) or a wider sheet, the binding per atom of 12 clusters of four against free atoms moved by at most 0.09 eV (2%). Heaped less flat moved by at most 0.11 eV (10% of its mean size), but for one case whose new search missed the lowest heap, by 2.0 eV.", "energies_eV": {"binding per atom, against lone adatoms": {"r²SCAN+rVV10": 1.15, "RPBE": 1.28, "PBEsol": 1.42}, "binding of the last atom, against a lone adatom": {"r²SCAN+rVV10": 2.3, "RPBE": 2.56, "PBEsol": 2.85}, "energy per atom over the bulk metal": {"r²SCAN+rVV10": 2.85, "RPBE": 2.68, "PBEsol": 2.8}, "binding per atom, against free atoms": {"r²SCAN+rVV10": 3.14, "RPBE": 2.97, "PBEsol": 4.32}}, "agreement_on_the_sign": {"binding per atom, against lone adatoms": "all 3 methods agree"}, "forms_not_found": {"heaped": "The potentials' search gave no heaped structure, so DFT tried none."}, "structures_in_r²SCAN+rVV10": {"surface_cell_ang": [[10.77, 0.0], [0.0, 10.77]], "flat": {"shape": "a line", "raised_atoms": 0, "distances_between_neighbours_ang": [2.11], "each_atom's_nearest_in_the_slab_ang": ["N 2.04", "N 2.04"], "heights_over_the_clean_slab's_highest_atom_but_H_ang": [1.94, 1.94], "largest_move_of_a_slab_atom_but_H_ang": 0.16, "bader_charge_e": 0.0, "atoms'_Hirshfeld_moments_muB": [0.5, 0.5], "moment_of_the_cell_muB": 0.8, "work_function_eV": 3.35, "binding_within_the_cluster_lifted_off_and_frozen_eV": 2.5, "binding_of_that_frozen_cluster_to_the_slab_eV": 3.79, "distance_to_its_periodic_image_ang": 9.1, "atoms_from_its_middle_ang": ["Mo -0.58 -0.88 0.00", "Mo 0.58 0.88 0.00"], "nearest_slab_atoms_ang": ["N -0.82 -1.23 -2.00", "N 0.82 1.23 -2.00", "Ti -1.35 0.91 -2.01", "Ti 1.35 -0.91 -2.01", "Ti 2.94 1.66 -2.05", "Ti -2.94 -1.67 -2.05", "Ti 0.41 3.36 -2.05", "Ti -0.41 -3.36 -2.05"]}}, "lone_adatom": {"binding_against_the_free_atom_eV": {"r²SCAN+rVV10": 1.99, "RPBE": 1.69, "PBEsol": 2.89}, "in_r²SCAN+rVV10": {"each_atom's_nearest_in_the_slab_ang": ["N 1.91"], "heights_over_the_clean_slab's_highest_atom_but_H_ang": [1.76], "largest_move_of_a_slab_atom_but_H_ang": 0.15, "bader_charge_e": -0.14, "atoms'_Hirshfeld_moments_muB": [1.7], "moment_of_the_cell_muB": 0.9, "work_function_eV": 2.79}}, "free_atom's_unpaired_electrons": {"r²SCAN+rVV10": 6.0, "RPBE": 6.0, "PBEsol": 6.0}, "bulk_metal_cohesive_energy_eV": {"r²SCAN+rVV10": 5.99, "RPBE": 5.65, "PBEsol": 7.12}, "clean_slab_in_r²SCAN+rVV10": {"work_function_eV": 2.77}, "run_times": ["relaxations with a learned potential, and not DFT, 4 runs (105 to 106 atoms): 1 to 11 s each on one shared H100.", "search for a cluster's structures on the learned potential PET-MAD-S v1.6.0, 2 runs (105 to 106 atoms): 183 to 480 s each on 8 vCPUs (AMD EPYC).", "search for a cluster's structures on the learned potential PET-OMat-S v1.0.0, 2 runs (105 to 106 atoms): 93 to 251 s each on 8 vCPUs (Intel Xeon).", "r²SCAN+rVV10 points of a first look at a cluster, in the DFT code, 3 runs (105 to 106 atoms): 95 to 159 s each on 16 vCPUs (AMD EPYC).", "r²SCAN+rVV10 points of a first look at a cluster (first steps chosen on PET-MAD-S v1.6.0, corrected to them), in the DFT code, 3 runs (105 to 106 atoms): 104 to 145 s each on 16 vCPUs (AMD EPYC).", "r²SCAN+rVV10 points of a first look at a cluster (first steps chosen on PET-OMat-S v1.0.0, corrected to them), in the DFT code, 4 runs (105 to 106 atoms): 112 to 127 s each on 16 vCPUs (AMD EPYC).", "r²SCAN+rVV10 points that relax a cluster (first steps chosen on PET-MAD-S v1.6.0, corrected to them), in the DFT code (106 atoms): 89 s on 16 vCPUs (AMD EPYC).", "r²SCAN+rVV10 points that relax a cluster, with the search for lower states (first steps chosen on PET-MAD-S v1.6.0, corrected to them), in the DFT code, 2 runs (105 to 106 atoms): 320 to 465 s each on 32 vCPUs (AMD EPYC).", "RPBE points that relax a cluster, with the search for lower states (first steps chosen on PET-MAD-S v1.6.0, corrected to them), in the DFT code, 2 runs (105 to 106 atoms): 202 to 379 s each on 32 vCPUs (AMD EPYC).", "PBEsol points that relax a cluster, with the search for lower states (first steps chosen on PET-MAD-S v1.6.0, corrected to them), in the DFT code, 2 runs (105 to 106 atoms): 316 to 363 s each on 32 vCPUs (AMD EPYC).", "r²SCAN+rVV10 single points of a cluster lifted off its slab, with the search for lower states, in the DFT code (2 atoms): 67 s on 8 vCPUs (AMD EPYC).", "r²SCAN+rVV10 relaxation of a clean slab (104 atoms): 848 s on 16 vCPUs (AMD EPYC).", "test of whether clusters break a slab's bonds, on the learned potential PET-MAD-S v1.6.0 (108 atoms): 157 s on 4 vCPUs (AMD EPYC).", "test of whether clusters break a slab's bonds, on the learned potential PET-OMat-S v1.0.0 (108 atoms): 173 s on 4 vCPUs (AMD EPYC).", "drawing of a cluster's random starts, 14 runs (105 to 110 atoms): 2 to 3 s each on 4 vCPUs (AMD EPYC).", "r²SCAN+rVV10 points that relax a cluster, with the search for lower states, in the DFT code (105 atoms): 353 s on 32 vCPUs (AMD EPYC).", "RPBE relaxation of a clean slab, 2 runs (104 atoms): 47 to 375 s each on 16 vCPUs (AMD EPYC).", "PBEsol relaxation of a clean slab, 2 runs (104 atoms): 39 to 333 s each on 16 vCPUs (AMD EPYC).", "r²SCAN+rVV10 single point of a clean slab, with the search for lower states, in the DFT code (104 atoms): 805 s on 16 vCPUs (AMD EPYC).", "r²SCAN+rVV10 states of a free atom in the DFT code (1 atoms): 32 s on 8 vCPUs (AMD EPYC).", "r²SCAN+rVV10 relaxation of a bulk metal in the DFT code (1 atoms): 11 s on 8 vCPUs (AMD EPYC).", "RPBE single point of a clean slab, with the search for lower states, in the DFT code (104 atoms): 346 s on 16 vCPUs (AMD EPYC).", "RPBE states of a free atom in the DFT code (1 atoms): 12 s on 8 vCPUs (AMD EPYC).", "RPBE relaxation of a bulk metal in the DFT code (1 atoms): 7 s on 8 vCPUs (AMD EPYC).", "PBEsol single point of a clean slab, with the search for lower states, in the DFT code (104 atoms): 349 s on 16 vCPUs (AMD EPYC).", "PBEsol states of a free atom in the DFT code (1 atoms): 13 s on 8 vCPUs (AMD EPYC).", "PBEsol relaxation of a bulk metal in the DFT code (1 atoms): 8 s on 8 vCPUs (AMD EPYC)."]}